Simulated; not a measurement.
{"subject": "Diffusion of B as an interstitial along the (114)[1-10] symmetric tilt boundary of WSi2 (C11b)", "series": ["Interstitials diffusing along the (114)[1-10] symmetric tilt boundary of WSi2 (C11b), in which the moving element changes", "Diffusion of B as an interstitial along grain boundaries of WSi2 (C11b), in which the boundary changes"], "method": "Plane-wave PAW r²SCAN, at a cutoff of 330 eV, with no spin–orbit coupling, zero-point energy, tunnelling or entropy. The periodic cell has 144 sites and one defect, 9.1 Å from its images. Its size is fixed, as are the atoms at its second boundary, 12.0 Å away. The perfect crystal's cell has 81 sites, and meshes that are about as dense. The perfect crystal's lowest form was also relaxed in r²SCAN in a cell of 432 sites. That changes its lowest energy by -0.40 eV in r²SCAN, -0.30 eV in PBEsol and -0.27 eV in RPBE, and the segregation energies count from there. The perfect crystal's barriers are still the smaller cell's. A learned potential proposed the defect's forms and the hops between them, some of several atoms at once, within about 4.5 Å of the boundary. An optimiser of ours then relaxed on r²SCAN's forces the forms that might be lowest, and the forms and saddles of the lowest routes, aiming at 0.03 eV/Å, on 4 k-points and with a Gaussian smearing of 0.25 eV. Those runs had no spin. Hops in which atoms pass from site to site in a ring round the cell, or that take an antisite about half its width from the rest of the defect, were left out. Each relaxed hop was traced from end to end, in steps that move no atom by more than about 1 Å, so a short one may have no points but its ends and its top. No frequencies were calculated. Each energy is a single point on 29 k-points, with a search for lower electronic states, extrapolated from a smearing of 0.15 eV. There the program solves a few k-points and interpolates to the rest, and the search's trials take a coarser mesh. The other methods are such single points on r²SCAN's deciding structures, on 29 k-points, scaled to their own volume of WSi2: PBEsol (330 eV, lengths × 0.9988) and RPBE (330 eV, lengths × 1.011). Lengths, charges and moments are r²SCAN's. A route is a chain of hops that carries B on without end, at least partly along the named direction, and its migration barrier is its highest point over that defect's lowest form. Each migration barrier counts from the lowest state in its own cell, so where the boundary binds the mover it can have a higher one than the crystal and still carry more.", "known_errors": "In random cases without a gap, a second search, twice as hard and on another potential, changed the easiest direction's value by 0.03 eV on average (2% of the mean value), and by over 0.1 eV in 4 of 32, and the other direction's by 0.02 eV on average (1% of the mean value), and by over 0.1 eV in 3 of 32. In tests, mostly of metals' grain boundaries, a new search in a cell of about twice the area changed the easiest direction's value by 0.15 eV on average (8% of the mean value), and by over 0.1 eV in 7 of 12, and the other direction's by 0.13 eV on average (6% of the mean value), and by over 0.1 eV in 3 of 11. One ordered boundary or interface at 0 K isn't a real one, which is more disordered and has many routes. In MoSi2 and WSi2 a defect's energy can converge slowly with the cell's size. So a weak binding's sign may differ at a lower coverage. ", "lab_check": "Too few measurements could be compared to pass or fail our migration barriers in conducting compounds. The mean error of r²SCAN was 1.56 eV for 3 loosely measured activation energies of guests in films of TiN (205% of their size, with all of ours too high). Such measurements disagree widely, and a film may have open gaps between its grains.", "clean_boundary": {"method": "r²SCAN", "crystal": "C11b", "disorientation_deg": 81.48, "energy_J_m2": 2.038, "excess_volume_A": 0.17, "work_of_separation_J_m2": 3.56, "roomiest_hole_radius_A": 2.04, "roomiest_hole_radius_in_the_bulk_A": 1.74, "repeat_in_coincidence_cells": 1, "found_by": "A search of 1,028 trials on interatomic potentials, ranked by the learned PET-MAD, varied the grains' slide, the boundary's number of atoms and its repeat, at the crystal's composition. r²SCAN relaxed the lowest candidates, and this is the lowest of those that ended soundly, or the simplest that ties with it. Another form lies within 3% of its energy."}, "in_the_perfect_crystal": [{"defect": "B as an interstitial", "searched": {"PET-MAD": {"starts": 30, "forms": 3, "paths": 25}, "r²SCAN": {"forms": 2, "paths": 1}}, "forms": [{"form": "A", "B": {"neighbours_A": {"Si": [1.99, 1.99, 1.99, 1.99], "W": [2.49, 2.49, 2.49, 2.49]}, "next_atom_beyond_those_A": 3.63, "Voronoi_volume_A3": 8.9, "Bader_charge_e": -2.38}, "over_the_lowest_form_eV": {"r²SCAN": 0.0}}, {"form": "B", "B": {"neighbours_A": {"W": [1.93, 1.93], "Si": [2.1, 2.1, 2.11, 2.11]}, "next_atom_beyond_those_A": 3.1, "Voronoi_volume_A3": 8.6, "Bader_charge_e": -1.87}, "over_the_lowest_form_eV": {"r²SCAN": 1.1}}], "main_hops": [{"hop": 1, "between_forms": ["A", "B"], "atoms_that_move_A": [["B", 1.95]], "B_at_the_top": {"neighbours_A": {"Si": [1.94, 1.95], "W": [2.05, 2.05]}, "next_atom_beyond_those_A": 2.45, "Voronoi_volume_A3": 9.1, "Bader_charge_e": -1.69}, "top_over_its_two_ends_eV": {"r²SCAN": [1.72, 0.62]}, "top_over_the_lowest_form_eV": {"r²SCAN": 1.72}}], "lowest_route_in_any_direction": {"hops_in_a_repeat": 4, "repeat_A": 7.8, "highest_hop": 1, "migration_barrier_eV": {"r²SCAN": 1.72, "PBEsol": 1.54, "RPBE": 1.38}}}], "at_the_boundary": [{"defect": "B as an interstitial", "searched": {"PET-MAD": {"starts": 169, "forms": 45, "paths": 915}, "r²SCAN": {"forms": 12, "paths": 13, "further_tops_looked_at": 62}}, "forms": [{"form": "A", "B": {"height_A": 0.59, "neighbours_A": {"Si": [1.97, 2.03, 2.09], "W": [2.25, 2.28, 2.38]}, "next_atom_beyond_those_A": 2.72, "Voronoi_volume_A3": 10.3, "Bader_charge_e": -1.75}, "over_the_lowest_form_eV": {"r²SCAN": 0.0}}, {"form": "B", "B": {"height_A": 0.41, "neighbours_A": {"Si": [1.99, 2.06, 2.11, 2.23], "W": [2.22, 2.22]}, "next_atom_beyond_those_A": 2.69, "Voronoi_volume_A3": 9.8, "Bader_charge_e": -1.83}, "over_the_lowest_form_eV": {"r²SCAN": 0.12}}, {"form": "C", "B": {"height_A": 0.1, "neighbours_A": {"Si": [2.09, 2.13, 2.44], "W": [2.13, 2.26, 2.31, 2.44]}, "next_atom_beyond_those_A": 3.05, "Voronoi_volume_A3": 10.7, "Bader_charge_e": -1.15}, "atoms_between_sites": ["B", "Si"], "host_atoms_well_off_their_sites": 1, "over_the_lowest_form_eV": {"r²SCAN": 0.9}}, {"form": "D", "B": {"height_A": 1.79, "neighbours_A": {"Si": [1.98, 1.99, 2.04, 2.1], "W": [2.41, 2.43, 2.44, 2.46]}, "next_atom_beyond_those_A": 3.04, "Voronoi_volume_A3": 8.9, "Bader_charge_e": -2.07}, "over_the_lowest_form_eV": {"r²SCAN": 0.9}}, {"form": "E", "B": {"height_A": 1.17, "neighbours_A": {"Si": [2.09, 2.17, 2.19, 2.57, 2.72], "W": [2.22, 2.3, 2.34]}, "next_atom_beyond_those_A": 3.11, "Voronoi_volume_A3": 10.8, "Bader_charge_e": -1.01}, "atoms_between_sites": ["B", "Si"], "host_atoms_well_off_their_sites": 1, "over_the_lowest_form_eV": {"r²SCAN": 1.14}}, {"form": "F", "B": {"height_A": 1.1, "neighbours_A": {"Si": [1.97, 2.15, 2.22, 2.29], "W": [2.18, 2.2]}, "next_atom_beyond_those_A": 2.67, "Voronoi_volume_A3": 10.0, "Bader_charge_e": -1.36}, "atoms_between_sites": ["B", "Si"], "host_atoms_well_off_their_sites": 1, "over_the_lowest_form_eV": {"r²SCAN": 1.36}}], "main_hops": [{"hop": 1, "between_forms": ["E", "D"], "atoms_that_move_A": [["Si", 1.45], ["B", 0.91]], "B_at_the_top": {"height_A": 1.54, "neighbours_A": {"Si": [1.98, 2.03, 2.19, 2.21], "W": [2.31, 2.35, 2.4]}, "next_atom_beyond_those_A": 2.83, "Voronoi_volume_A3": 9.7, "Bader_charge_e": -1.67}, "top_over_its_two_ends_eV": {"r²SCAN": [0.14, 0.38]}, "top_over_the_lowest_form_eV": {"r²SCAN": 1.28}}, {"hop": 2, "between_forms": ["F", "D"], "atoms_that_move_A": [["B", 1.09], ["Si", 0.99]], "B_at_the_top": {"height_A": 1.3, "neighbours_A": {"Si": [2.0, 2.07, 2.08, 2.5, 2.59], "W": [2.21, 2.27, 2.47]}, "next_atom_beyond_those_A": 2.99, "Voronoi_volume_A3": 9.7, "Bader_charge_e": -1.5}, "top_over_its_two_ends_eV": {"r²SCAN": [0.0, 0.46]}, "top_over_the_lowest_form_eV": {"r²SCAN": 1.36}}, {"hop": 3, "between_forms": ["B", "F"], "atoms_that_move_A": [["B", 2.18], ["Si", 1.13]], "B_at_the_top": {"height_A": 0.53, "neighbours_A": {"Si": [1.96, 1.96]}, "next_atom_beyond_those_A": 2.25, "Voronoi_volume_A3": 10.7, "Bader_charge_e": -1.57}, "top_over_its_two_ends_eV": {"r²SCAN": [1.29, 0.05]}, "top_over_the_lowest_form_eV": {"r²SCAN": 1.41}}, {"hop": 4, "between_forms": ["C", "E"], "atoms_that_move_A": [["B", 1.98]], "B_at_the_top": {"height_A": 0.51, "neighbours_A": {"Si": [2.0, 2.33, 2.49], "W": [2.14, 2.29]}, "next_atom_beyond_those_A": 2.6, "Voronoi_volume_A3": 11.7, "Bader_charge_e": -0.9}, "top_over_its_two_ends_eV": {"r²SCAN": [0.85, 0.6]}, "top_over_the_lowest_form_eV": {"r²SCAN": 1.74}}], "lowest_route_along_[1-10]": {"hops_in_a_repeat": 6, "repeat_A": {"[1-10]": 2.27, "[22-1]": 5.99}, "highest_hop": 4, "migration_barrier_eV": {"r²SCAN": 1.74, "PBEsol": 1.7, "RPBE": 1.59}}, "lowest_route_along_[22-1]": {"hops_in_a_repeat": 6, "repeat_A": {"[1-10]": 2.27, "[22-1]": 5.99}, "highest_hop": 4, "migration_barrier_eV": {"r²SCAN": 1.74, "PBEsol": 1.7, "RPBE": 1.59}}}], "result": {"in the perfect crystal": {"migration_barrier_eV": {"r²SCAN": 1.72, "PBEsol": 1.54, "RPBE": 1.38}}, "along [1-10]": {"migration_barrier_eV": {"r²SCAN": 1.74, "PBEsol": 1.7, "RPBE": 1.59}}, "along [22-1]": {"migration_barrier_eV": {"r²SCAN": 1.74, "PBEsol": 1.7, "RPBE": 1.59}}, "segregation_energy_eV_negative_if_bound": {"r²SCAN": -1.84, "PBEsol": -1.87, "RPBE": -1.78}, "easiest_top_over_the_lowest_state_in_the_perfect_crystal_eV": {"r²SCAN": -0.1, "PBEsol": -0.16, "RPBE": -0.19}, "easiest_direction_less_the_perfect_crystal_eV": {"r²SCAN": 0.02, "PBEsol": 0.16, "RPBE": 0.21}, "agreement": "In PBEsol and RPBE the migration barrier is higher along the boundary. In r²SCAN the difference is within 0.05 eV of zero. They span 0.19 eV, or 90% of the largest.", "with_the_segregation_energy_counted": {"about": "That difference plus the segregation energy is the change in the activation energy of the flux that this defect carries, while it's dilute and in equilibrium with the perfect crystal. A strongly bound one soon fills its sites, and then gains less. Another defect may carry more.", "easiest_direction_less_the_perfect_crystal_eV": {"r²SCAN": -1.82, "PBEsol": -1.7, "RPBE": -1.58}, "agreement": "The methods agree on the sign. In r²SCAN, PBEsol and RPBE that flux has a lower activation energy along the boundary. They span 0.24 eV, or 13% of the largest."}, "log10_rates": {"about": "The common logarithm of (kT/h) exp(−E/kT), per second, with that migration barrier as E. The prefactor is assumed, and entropies and correlation are left out, so it may be off by a few powers of ten. It's for a defect that is already there.", "at_100_C": {"easiest direction": {"r²SCAN": -10.6, "PBEsol": -10.1, "RPBE": -8.6, "spread": 2.0}, "perfect crystal": {"r²SCAN": -10.3, "PBEsol": -7.9, "RPBE": -5.7, "spread": 4.6}}, "at_400_C": {"easiest direction": {"r²SCAN": 0.1, "PBEsol": 0.4, "RPBE": 1.2, "spread": 1.1}, "perfect crystal": {"r²SCAN": 0.3, "PBEsol": 1.6, "RPBE": 2.8, "spread": 2.5}}}}, "structures": {"of": "B as an interstitial, at the boundary, relaxed in r²SCAN", "cell_A": [[6.8128, -5.9878, 0.0], [6.8128, 5.9878, 0.0], [0.0, 0.0, 24.0096]], "boundary_at_z_A": 12.0, "symbols": "Si W Si Si Si Si W Si Si W Si Si Si Si W Si Si W Si Si Si Si W Si W Si Si W Si Si W Si Si W Si Si W Si Si W Si Si W Si Si W Si Si W Si Si W Si Si W Si Si W Si Si W Si Si W W Si Si W Si Si W Si Si W Si Si W Si Si W Si Si W Si Si W Si Si W Si Si W Si Si W Si Si W Si Si W Si Si W W Si Si W Si Si W Si Si W Si Si W Si Si W Si Si W Si Si W Si Si W Si Si W Si Si W Si Si W Si Si W Si Si W B", "lowest_form_A": [[0.85, 2.56, 0.21], [0.14, 4.98, 0.59], [2.73, 1.5, 1.09], [2.54, 4.21, 1.71], [1.9, 0.11, 22.13], [-0.33, 3.46, 22.42], [4.12, 0.9, 22.95], [2.28, 4.47, 23.36], [5.39, 2.56, 0.21], [4.68, 4.98, 0.59], [7.27, 1.5, 1.09], [7.08, 4.21, 1.71], [6.44, 0.11, 22.13], [4.22, 3.46, 22.42], [8.66, 0.9, 22.95], [6.82, 4.47, 23.36], [9.93, 2.56, 0.21], [9.22, 4.98, 0.59], [11.82, 1.5, 1.09], [11.62, 4.21, 1.71], [10.98, 0.11, 22.13], [8.76, 3.46, 22.42], [13.2, 0.9, 22.95], [11.36, 4.47, 23.36], [0.38, 0.75, 2.11], [0.28, 3.31, 2.58], [0.34, 5.89, 3.06], [2.59, 2.47, 3.56], [2.6, 5.06, 4.09], [0.32, 1.61, 4.53], [0.32, 4.19, 5.04], [2.59, 0.76, 5.55], [2.59, 3.34, 6.03], [-1.95, 5.92, 6.52], [0.31, 2.48, 7.0], [0.31, 5.07, 7.49], [2.58, 1.64, 8.02], [2.57, 4.22, 8.49], [0.32, 0.77, 8.97], [0.27, 3.36, 9.45], [0.34, 5.97, 9.93], [2.54, 2.54, 10.42], [-1.81, 5.07, 10.89], [0.04, 1.57, 11.34], [1.67, 3.44, 12.47], [2.1, 1.02, 12.64], [-0.45, 4.46, 13.24], [-0.24, 1.74, 13.73], [1.94, 5.25, 14.22], [2.02, 2.65, 14.7], [1.94, 0.07, 15.1], [-0.31, 3.51, 15.58], [-0.32, 0.92, 16.12], [1.96, 4.37, 16.6], [1.94, 1.79, 17.1], [-0.32, 5.22, 17.59], [-0.32, 2.64, 18.07], [4.21, 0.07, 18.54], [1.94, 3.49, 19.08], [1.94, 0.91, 19.56], [-0.34, 4.36, 20.04], [-0.32, 1.76, 20.53], [1.92, 5.22, 20.99], [1.97, 2.64, 21.51], [4.92, 0.75, 2.11], [4.83, 3.31, 2.59], [4.88, 5.89, 3.07], [7.13, 2.47, 3.56], [7.14, 5.06, 4.09], [4.86, 1.62, 4.54], [4.87, 4.19, 5.06], [7.13, 0.77, 5.54], [7.13, 3.34, 6.02], [2.59, 5.91, 6.52], [4.85, 2.5, 7.05], [4.85, 5.07, 7.53], [7.13, 1.65, 8.0], [7.11, 4.23, 8.52], [4.85, 0.78, 8.96], [4.81, 3.35, 9.5], [4.87, 5.87, 10.11], [7.13, 2.56, 10.4], [2.55, 5.1, 10.93], [4.53, 1.49, 11.34], [5.95, 3.39, 12.24], [6.71, 0.95, 12.56], [4.11, 4.5, 13.1], [4.28, 1.77, 13.71], [6.46, 5.23, 14.13], [6.54, 2.67, 14.6], [6.5, 0.11, 15.11], [4.24, 3.51, 15.6], [4.22, 0.93, 16.12], [6.5, 4.36, 16.57], [6.48, 1.8, 17.07], [4.22, 5.22, 17.58], [4.22, 2.65, 18.06], [8.76, 0.08, 18.56], [6.48, 3.49, 19.08], [6.48, 0.92, 19.56], [4.21, 4.35, 20.04], [4.22, 1.76, 20.53], [6.46, 5.22, 20.99], [6.51, 2.64, 21.5], [9.47, 0.75, 2.11], [9.37, 3.31, 2.59], [9.42, 5.89, 3.07], [11.67, 2.47, 3.56], [11.68, 5.06, 4.09], [9.4, 1.62, 4.54], [9.41, 4.19, 5.05], [11.67, 0.76, 5.55], [11.67, 3.34, 6.02], [7.13, 5.91, 6.52], [9.4, 2.5, 7.04], [9.39, 5.08, 7.53], [11.67, 1.63, 8.01], [11.64, 4.22, 8.48], [9.42, 0.79, 8.96], [9.37, 3.36, 9.48], [9.4, 5.88, 10.13], [11.65, 2.5, 10.39], [7.18, 5.11, 10.96], [9.12, 1.58, 11.35], [10.56, 3.43, 12.24], [11.27, 1.0, 12.57], [8.65, 4.48, 13.07], [8.84, 1.75, 13.72], [11.0, 5.22, 14.12], [11.08, 2.66, 14.61], [11.04, 0.09, 15.1], [8.78, 3.52, 15.57], [8.77, 0.94, 16.14], [11.04, 4.36, 16.56], [11.04, 1.8, 17.08], [8.76, 5.22, 17.58], [8.76, 2.65, 18.06], [13.3, 0.07, 18.55], [11.02, 3.49, 19.07], [11.03, 0.92, 19.56], [8.75, 4.35, 20.04], [8.76, 1.76, 20.53], [11.0, 5.22, 20.99], [11.05, 2.64, 21.5], [0.3, 4.5, 11.42]], "top_of_the_easiest_route_A": [[0.85, 2.56, 0.21], [0.14, 4.98, 0.59], [2.73, 1.5, 1.09], [2.54, 4.21, 1.71], [1.9, 0.11, 22.13], [-0.33, 3.46, 22.42], [4.12, 0.9, 22.95], [2.28, 4.47, 23.36], [5.39, 2.56, 0.21], [4.68, 4.98, 0.59], [7.27, 1.5, 1.09], [7.08, 4.21, 1.71], [6.44, 0.11, 22.13], [4.22, 3.46, 22.42], [8.66, 0.9, 22.95], [6.82, 4.47, 23.36], [9.93, 2.56, 0.21], [9.22, 4.98, 0.59], [11.82, 1.5, 1.09], [11.62, 4.21, 1.71], [10.98, 0.11, 22.13], [8.76, 3.46, 22.42], [13.2, 0.9, 22.95], [11.36, 4.47, 23.36], [0.38, 0.75, 2.11], [0.29, 3.3, 2.59], [0.34, 5.88, 3.06], [2.59, 2.46, 3.56], [2.6, 5.05, 4.1], [0.32, 1.61, 4.54], [0.33, 4.17, 5.05], [2.59, 0.75, 5.55], [2.59, 3.32, 6.03], [-1.95, 5.9, 6.52], [0.32, 2.48, 7.05], [0.31, 5.04, 7.52], [2.59, 1.62, 8.02], [2.56, 4.22, 8.51], [0.33, 0.75, 8.96], [0.27, 3.32, 9.49], [0.36, 5.82, 10.08], [2.57, 2.51, 10.4], [-1.86, 5.1, 10.93], [-0.02, 1.46, 11.34], [1.39, 3.4, 12.21], [2.11, 1.03, 12.61], [-0.43, 4.53, 13.08], [-0.28, 1.79, 13.7], [1.9, 5.24, 14.12], [1.99, 2.69, 14.61], [1.94, 0.15, 15.15], [-0.31, 3.53, 15.59], [-0.33, 0.95, 16.12], [1.96, 4.38, 16.57], [1.94, 1.82, 17.08], [-0.32, 5.24, 17.58], [-0.33, 2.66, 18.06], [4.21, 0.09, 18.55], [1.94, 3.5, 19.08], [1.94, 0.93, 19.56], [-0.34, 4.36, 20.04], [-0.32, 1.77, 20.53], [1.92, 5.22, 20.99], [1.97, 2.64, 21.5], [4.93, 0.75, 2.11], [4.83, 3.3, 2.59], [4.88, 5.89, 3.07], [7.13, 2.46, 3.56], [7.14, 5.05, 4.09], [4.86, 1.61, 4.54], [4.87, 4.18, 5.06], [7.14, 0.74, 5.53], [7.14, 3.32, 6.01], [2.59, 5.9, 6.52], [4.86, 2.48, 7.04], [4.85, 5.06, 7.53], [7.14, 1.6, 7.97], [7.12, 4.21, 8.48], [4.85, 0.75, 8.95], [4.81, 3.34, 9.48], [4.88, 5.86, 10.13], [6.9, 2.33, 10.25], [2.65, 5.09, 10.94], [4.53, 1.52, 11.38], [5.92, 3.42, 12.21], [6.79, 1.04, 12.52], [4.08, 4.48, 13.1], [4.26, 1.78, 13.73], [6.45, 5.25, 14.13], [6.55, 2.69, 14.59], [6.5, 0.11, 15.09], [4.24, 3.53, 15.58], [4.23, 0.95, 16.13], [6.5, 4.38, 16.56], [6.49, 1.81, 17.06], [4.22, 5.23, 17.58], [4.22, 2.66, 18.06], [8.76, 0.08, 18.54], [6.48, 3.5, 19.07], [6.48, 0.93, 19.55], [4.21, 4.36, 20.04], [4.22, 1.77, 20.53], [6.46, 5.22, 20.99], [6.51, 2.64, 21.5], [9.47, 0.74, 2.11], [9.37, 3.3, 2.59], [9.42, 5.89, 3.07], [11.67, 2.46, 3.56], [11.68, 5.04, 4.09], [9.4, 1.61, 4.54], [9.41, 4.18, 5.05], [11.67, 0.75, 5.56], [11.68, 3.32, 6.03], [7.13, 5.9, 6.52], [9.4, 2.46, 7.02], [9.4, 5.06, 7.52], [11.66, 1.61, 8.03], [11.65, 4.2, 8.5], [9.41, 0.79, 9.04], [9.37, 3.35, 9.42], [9.45, 5.87, 10.11], [11.63, 2.52, 10.42], [7.23, 5.04, 10.9], [8.51, 3.02, 11.7], [10.78, 3.47, 12.41], [11.16, 1.01, 12.62], [8.73, 4.63, 13.26], [8.92, 1.73, 13.74], [11.01, 5.26, 14.19], [11.09, 2.67, 14.67], [11.03, 0.09, 15.1], [8.78, 3.53, 15.6], [8.76, 0.94, 16.13], [11.04, 4.38, 16.59], [11.03, 1.81, 17.09], [8.76, 5.23, 17.59], [8.76, 2.66, 18.07], [13.3, 0.08, 18.54], [11.02, 3.5, 19.08], [11.03, 0.92, 19.56], [8.75, 4.36, 20.04], [8.76, 1.76, 20.53], [11.0, 5.22, 20.99], [11.05, 2.64, 21.51], [9.17, 1.14, 11.5]]}, "run_times": ["search for forms and paths on the learned potential PET-MAD (145 atoms): 4,152 s on 16 vCPUs (Intel Xeon).", "r²SCAN relaxations of forms, paths and saddles in the DFT code, 36 runs (82 to 145 atoms): 80 to 1,846 s each on 8 vCPUs (AMD EPYC, AMD EPYC 9755, Intel Xeon, Intel Xeon 6975P-C).", "search for forms and paths on the learned potential PET-MAD, 16 runs (82 to 145 atoms): 3 to 2,837 s each on 8 vCPUs (AMD EPYC, Intel Xeon).", "r²SCAN single point, with a search for lower electronic states, in the DFT code, 12 runs (145 to 433 atoms): 22 to 52 s each on one H100.", "PBEsol stresses of the perfect crystal, for its lattice, in the DFT code (3 atoms): 22 s on 16 vCPUs (AMD EPYC).", "PBEsol single point, with a search for lower electronic states, in the DFT code, 4 runs (145 to 433 atoms): 20 to 32 s each on one H100.", "RPBE stresses of the perfect crystal, for its lattice, in the DFT code (3 atoms): 25 s on 16 vCPUs (AMD EPYC).", "RPBE single point, with a search for lower electronic states, in the DFT code, 5 runs (144 to 433 atoms): 19 to 31 s each on one H100.", "r²SCAN single point, with a search for lower electronic states, in the DFT code (144 atoms): 21 s on one H200.", "PBEsol single point, with a search for lower electronic states, in the DFT code (144 atoms): 18 s on one H200.", "r²SCAN single point, with a search for lower electronic states, in the DFT code, 5 runs (81 to 82 atoms): 194 to 335 s each on 8 vCPUs (AMD EPYC, AMD EPYC 9755).", "PBEsol single point, with a search for lower electronic states, in the DFT code, 4 runs (81 to 82 atoms): 87 to 124 s each on 8 vCPUs (AMD EPYC, AMD EPYC 9755, Intel Xeon).", "RPBE single point, with a search for lower electronic states, in the DFT code, 4 runs (81 to 82 atoms): 109 to 230 s each on 8 vCPUs (AMD EPYC, Intel Xeon).", "r²SCAN relaxation (82 atoms): 47 s on 8 vCPUs (AMD EPYC).", "r²SCAN relaxation (433 atoms): 16 s on one H100."]}